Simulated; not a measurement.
{"title": "The binding of Ru–N pairs in CuAl₂", "host": {"structure": "the θ phase", "space_group": "I4/mcm (140)", "sites_in_the_supercell": 96, "its_shortest_side_Å": 12.0}, "method": "Plane-wave PAW DFT in VASP 6.6.1, at 0 K and with no zero-point energy, in one periodic supercell of the ideal crystal. The learned potential PET-MAD proposed starts, and r²SCAN relaxed them. PBEsol and RPBE are single points on those structures, scaled to each one's own volume, and might themselves prefer others. All three share r²SCAN's corrections for a denser k-mesh and for elastic images. Relaxations were at a fixed lattice, at 420 eV on a 2×2×2 shifted mesh. The pairs' began shaken, and any symmetry that they nearly ended with was then made exact. The guests' values are from final single points at 500 eV, on a 4×4×4 shifted mesh, with Gaussian smearing of 0.2 eV extrapolated to none. The denser mesh is 6×6×6 shifted, with r²SCAN's density held, so VASP warns of its stress and forces, which aren't used. The ratios of the host's axes are r²SCAN's in our DFT code, another code. The potential relaxed 33 placings of the pair, and r²SCAN 3 of those: the nearest few, and the potential's lowest. So a lower form, or a bound one further apart, can have been missed. Sites are compared without the correction for images, in the limit where the host is rich in Al, and another composition can favour another site. Alone, Ru was first relaxed without spin, and then given a starting moment in the final point. No lone moment over 0.15 μB lasted, and the pairs ran without spin. A run with spin began with a few cycles of PBEsol+U, which aren't meant to converge, so that its moments started full. No value has a U.", "definitions": "A binding energy is the total energy of the two lone guests' cells, less that of the pair's cell and the perfect one, so it's positive where they attract. It's corrected for each cell's elastic energy with its periodic images, by point dipoles in an anisotropic continuum, from r²SCAN's stresses and stiffness in all three methods. Each guest is on the site that r²SCAN found lowest for it alone, of those listed as tried, and may shift in a pair. Only the lowest place of each sort is given, and another, such as a second kind of void, can lie within 0.03 eV. The host lacks only the atoms that the guests replace. No further vacancy, antisite or third guest takes part, and nothing precipitates, though any of those may lie far lower. Spins are collinear, with no spin–orbit coupling. A relaxation volume is that by which the free crystal would swell, and a moment is that in the atom's own sphere. A guest's neighbours are the host's atoms up to 0.35 Å beyond its nearest. A lone guest's offset of under 0.1 Å from its site may only be left from a shaken start.", "lab_check": "Pairs in compounds haven't been checked against measurements.", "known_errors": "The cell's size is probably the largest error. Going from 108 to 256 atoms moved r²SCAN's binding energy of the closest pair by 0.004 eV (2%) for Al–Al in Cu and 0.005 (10%) for Cu–Cu in Al, but by 0.08 (48%) for Ti–O in Al, whose greatest fell by 0.06 (60%). So one of under about 0.1 eV may be the cell's, even where the methods agree. Relaxing at the coarser settings can leave 0.02 eV, which is 20% of a weak binding of 0.1 eV. In five cases, denser meshes moved r²SCAN's by up to 0.024 eV (at most 14% of a case's largest), and the other two methods', with the shared correction, by up to 0.04 (at most 42%). In two, a higher cutoff with harder datasets moved them by up to 0.008 eV (5%). Those tests moved a lone guest's relaxation volume by up to 1.3 Å³ (20%). A harder search with the same potential, from another seed, found no lower pair in 6 of 6 cases. All these tests were in Al or Cu, but for one of the self-consistent mesh in Mo. Halving the smearing moves a binding energy by 0.005 eV on average (5% of a weak one), and by up to 0.025. No second code has repeated these values.", "host's_volume_per_atom_Å³": {"r²SCAN": 14.35, "PBEsol": 14.46, "RPBE": 15.27}, "lone_guests_in_r²SCAN": {"Ru": {"site": "in place of Cu", "other_sites_tried_eV_above_it": {"in place of Al": 1.33}, "neighbours_Å": "2 Cu at 2.51, 8 Al at 2.53", "off_its_site_Å": 0.0, "Bader_charge": -3.87, "moment_μB": 0.0, "relaxation_volume_Å³": 4.0, "principal_elastic_dipoles_eV": [2.9, 2.9, 2.9]}, "N": {"site": "between the sites", "other_sites_tried_eV_above_it": {"between the sites, 3.0 Å from a vacancy of Al": 1.09, "between the sites, 2.8 Å from a vacancy of Cu": 0.42}, "neighbours_Å": "4 Al at 1.89", "Bader_charge": -2.41, "relaxation_volume_Å³": 6.1, "principal_elastic_dipoles_eV": [0.7, 6.4, 6.4]}}, "pairs": [{"distance_Å": 3.22, "binding_energy_eV": {"r²SCAN": -0.133, "PBEsol": -0.126, "RPBE": -0.103}, "of_which_the_corrections_eV": {"for_images": 0.012, "to_the_densest_mesh": 0.037}, "r²SCAN": {"shared_neighbours": 2, "change_in_relaxation_volume_Å³": 0.5, "host's_largest_move_Å": 0.2, "Ru": {"neighbours_Å": "2 Al at 2.50, 2 Cu at 2.50, 2 Al at 2.52, 2 Al at 2.54, 2 Al at 2.59", "off_its_site_Å": 0.1, "Bader_charge": -3.78}, "N": {"neighbours_Å": "2 Al at 1.88, 2 Al at 1.90", "Bader_charge": -2.39}}}, {"distance_Å": 3.84, "binding_energy_eV": {"r²SCAN": 0.09, "PBEsol": 0.093, "RPBE": 0.099}, "of_which_the_corrections_eV": {"for_images": 0.005, "to_the_densest_mesh": 0.028}, "r²SCAN": {"shared_neighbours": 1, "change_in_relaxation_volume_Å³": -0.1, "host's_largest_move_Å": 0.16, "Ru": {"neighbours_Å": "1 Al at 2.50, 1 Cu at 2.50, 1 Cu at 2.51, 2 Al at 2.53, 4 Al at 2.54, 1 Al at 2.55", "off_its_site_Å": 0.02, "Bader_charge": -3.91}, "N": {"neighbours_Å": "1 Al at 1.88, 2 Al at 1.89, 1 Al at 1.90", "Bader_charge": -2.41}}}, {"distance_Å": 5.71, "binding_energy_eV": {"r²SCAN": -0.011, "PBEsol": 0.005, "RPBE": 0.017}, "of_which_the_corrections_eV": {"for_images": 0.003, "to_the_densest_mesh": 0.021}, "r²SCAN": {"shared_neighbours": 0, "change_in_relaxation_volume_Å³": 0.3, "host's_largest_move_Å": 0.18, "Ru": {"neighbours_Å": "1 Cu at 2.50, 1 Cu at 2.52, 2 Al at 2.52, 4 Al at 2.53, 2 Al at 2.54", "off_its_site_Å": 0.03, "Bader_charge": -3.91}, "N": {"neighbours_Å": "1 Al at 1.88, 3 Al at 1.89", "Bader_charge": -2.42}}}], "greatest_binding_energy_of_these_eV": {"r²SCAN": 0.09, "PBEsol": 0.093, "RPBE": 0.099}, "the_methods'_agreement": {"the_closest_form": "repels in r²SCAN, PBEsol and RPBE", "each_method's_lowest_form": "attracts in r²SCAN, PBEsol and RPBE", "methods_that_prefer_another_form_than_r²SCAN's_by_over_0.02_eV": "none"}, "pairing_constant": {"about": "The number of pairs over the product of the lone guests' numbers, all three counted per host atom, in a dilute solution at equilibrium. It's summed over the listed forms that bind, each by its number of orientations, and has no vibrational or magnetic entropy, so it's good only to an order of magnitude at best. It's less sure where a lone guest rattles on its site, as F does in Cu, whose 24 orientations could as well count as one. The guests may not move fast enough to reach it.", "log10_at_100_°C": {"r²SCAN": 2.6, "PBEsol": 2.7, "RPBE": 2.7}, "log10_at_400_°C": {"r²SCAN": 2.1, "PBEsol": 2.2, "RPBE": 2.2}}, "atoms_near_r²SCAN's_lowest_pair_Å": "Ru 0.00 0.00 0.00; N 2.99 -0.02 2.42; Al 4.06 -1.07 3.56; Al 1.95 1.03 3.60; Al 1.91 -1.03 1.23; Al 4.04 1.04 1.25; Cu -0.11 -0.02 2.50; Cu -0.01 -0.01 -2.51; Al 0.85 2.09 1.14; Al 2.02 0.92 -1.21; Al -0.95 2.02 -1.22; Al -2.06 0.94 1.16; Al -2.04 -0.94 -1.20; Al 0.92 -2.04 -1.22; Al -0.96 -2.04 1.19; Cu 2.98 -3.08 2.38; Cu 2.98 3.06 2.38; Cu 6.07 -0.01 2.39; Al 5.12 2.13 3.65; Al 0.86 -2.15 3.69; Al 5.12 -2.15 1.15", "doubts": ["Some of these results are doubtful; see the notes after them."], "notes_on_the_results": {"doubts": ["At 5.71 Å, the correction to the densest mesh is over half the size of r²SCAN's binding energy, and a denser one could change it again. The methods share that correction, so their agreement doesn't test it."]}, "run_times": ["a reference's energy against its size, by r²SCAN in VASP, 3 runs (4 to 6 atoms): 88 to 1,612 s each on 32 vCPUs (AMD EPYC).", "a reference's energy against its size, by PBEsol in VASP (6 atoms): 805 s on 32 vCPUs (AMD EPYC).", "a reference's energy against its size, by RPBE in VASP (6 atoms): 822 s on 32 vCPUs (AMD EPYC).", "a relaxation by r²SCAN at the quick settings, in VASP, 14 runs (96 to 97 atoms): 474 to 6,033 s each on 32 vCPUs (AMD EPYC, Intel Xeon).", "the strained host, for its stiffness, by r²SCAN in VASP, 6 runs (6 atoms): 891 to 1,284 s each on 32 vCPUs (AMD EPYC).", "tests of the perfect cell for a distortion and a moment, by r²SCAN in VASP (96 atoms): 3,405 s on 32 vCPUs (Intel Xeon).", "a single point by r²SCAN at the final settings, and on a denser mesh with its density held, in VASP, 9 runs (96 to 97 atoms): 1,790 to 26,037 s each on 32 vCPUs (AMD EPYC, Intel Xeon).", "a search with the learned potential PET-MAD, 9 runs: 42 to 240 s each on 8 vCPUs (AMD EPYC, Intel Xeon).", "a single point by PBEsol at the final settings, in VASP, 6 runs (96 to 97 atoms): 481 to 3,484 s each on 32 vCPUs (AMD EPYC, Intel Xeon).", "a single point by RPBE at the final settings, in VASP, 6 runs (96 to 97 atoms): 765 to 3,150 s each on 32 vCPUs (AMD EPYC, Intel Xeon)."]}